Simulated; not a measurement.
{"series": "Selective deposition: each precursor on a layer of iPrOH [isopropanol] on bare TiN(100)", "what_changes": "the precursor", "about": "These values are gathered from the members' own records, and the series may have further members that aren't given here. A pair of members is compared in the methods that have both. The methods disagree on it if two put it in opposite orders, each by more than any stated margin, and it's otherwise too close to tell if one is within that margin. Signs are counted likewise. A percentage is null where the mean size is within the margin. Agreement between methods doesn't show that they're right.", "quantities": [{"quantity": "the whole precursor's adsorption energy on the full layer, in eV", "methods_and_checks": ["Plane-wave PAW DFT on slabs in the DFT code. Learned potentials proposed the structures, r²SCAN+rVV10 converged them, and any other method is a single point on those. Energies have no zero-point terms. Each member has the fastest of its searched reactions, by transition-state theory at 250 °C and 10 Pa, so the sort can change along the series. A product can fall back until its by-product leaves, or until a further step uses it up, which is assumed to take a second. An H atom that splits off an arriving molecule on a metal is assumed not to return. The layer is one packing in a small periodic cell, on an ideal slab, and a missing molecule repeats in every cell. A real layer has a range of gaps, and boundaries and dirt, and can spread aside to make room. A co-reactant can also change it, as by hydrolysing a silane's remaining ligands. So these numbers don't say whether a real film grows. No barrier in a layer has been checked against a measurement. Forty cases on layers were searched again, from another seed and with twice the effort. In r²SCAN+rVV10, 76 bound states moved by 0.06 eV on average (5% of the binding), and three were lower by 0.2 to 0.9 eV. 126 reactions' tops moved by 0.15 eV (13% of their mean distance from the gas's level): 12 were lower by 0.2 to 1.3 eV, and 14 higher by 0.2 to 1.0. So the fastest rate at 250 °C moved over a hundredfold on 17 of 75 faces. Both searches share their potentials and their rules for sites, and can miss the same path. These are calculated steps on ideal slabs, and no forecast of whether or where a film grows, even where the methods agree. A rule that we built on such steps called 22 of 50 published cases of selective deposition rightly (44%), where always saying “no selectivity” gets 25."], "members": [{"member": "MoO₂Cl₂ [dichlorodioxomolybdenum]", "note": "It's held by a transfer of charge, with no bond, and so this depends on its coverage.", "r²SCAN+rVV10": -0.93, "rev-vdW-DF2": -0.78, "optB88-vdW": -1.01}, {"member": "Ru(EtCp)₂ [bis(ethylcyclopentadienyl)ruthenium]", "r²SCAN+rVV10": -0.63, "rev-vdW-DF2": -0.56, "optB88-vdW": -0.81}, {"member": "Ru(tmm)(CO)₃ [tricarbonyl(trimethylenemethane)ruthenium]", "r²SCAN+rVV10": -0.47, "rev-vdW-DF2": -0.38, "optB88-vdW": -0.57}]}, {"quantity": "the energy of the fastest reaction's top on the full layer, from the reactants, in eV"}, {"quantity": "the whole precursor's adsorption energy on the layer with one molecule missing, in eV", "methods_and_checks": ["Plane-wave PAW DFT on slabs in the DFT code. Learned potentials proposed the structures, r²SCAN+rVV10 converged them, and any other method is a single point on those. Energies have no zero-point terms. Each member has the fastest of its searched reactions, by transition-state theory at 250 °C and 10 Pa, so the sort can change along the series. A product can fall back until its by-product leaves, or until a further step uses it up, which is assumed to take a second. An H atom that splits off an arriving molecule on a metal is assumed not to return. The layer is one packing in a small periodic cell, on an ideal slab, and a missing molecule repeats in every cell. A real layer has a range of gaps, and boundaries and dirt, and can spread aside to make room. A co-reactant can also change it, as by hydrolysing a silane's remaining ligands. So these numbers don't say whether a real film grows. No barrier in a layer has been checked against a measurement. Forty cases on layers were searched again, from another seed and with twice the effort. In r²SCAN+rVV10, 76 bound states moved by 0.06 eV on average (5% of the binding), and three were lower by 0.2 to 0.9 eV. 126 reactions' tops moved by 0.15 eV (13% of their mean distance from the gas's level): 12 were lower by 0.2 to 1.3 eV, and 14 higher by 0.2 to 1.0. So the fastest rate at 250 °C moved over a hundredfold on 17 of 75 faces. Both searches share their potentials and their rules for sites, and can miss the same path. These are calculated steps on ideal slabs, and no forecast of whether or where a film grows, even where the methods agree. A rule that we built on such steps called 22 of 50 published cases of selective deposition rightly (44%), where always saying “no selectivity” gets 25."], "members": [{"member": "MoO₂Cl₂ [dichlorodioxomolybdenum]", "note": "It binds more strongly beyond a barrier to its entry.", "r²SCAN+rVV10": -2.02, "rev-vdW-DF2": -1.22, "optB88-vdW": -1.59}, {"member": "Ru(EtCp)₂ [bis(ethylcyclopentadienyl)ruthenium]", "r²SCAN+rVV10": -0.69, "rev-vdW-DF2": -0.68, "optB88-vdW": -0.98}, {"member": "Ru(tmm)(CO)₃ [tricarbonyl(trimethylenemethane)ruthenium]", "r²SCAN+rVV10": -0.58, "rev-vdW-DF2": -0.47, "optB88-vdW": -0.73}]}, {"quantity": "the energy of the fastest reaction's top on the layer with one molecule missing, from the reactants, in eV"}]}